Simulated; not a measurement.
{"property": "segregation of a dopant, solute or vacancy to a planar fault", "host": "GaN", "host_structure": "wurtzite", "fault": "I2 stacking fault on (0 0 0 1)", "guest": "Al on a site of Ga, neutral", "series": ["Guests on sites of Ga at the I2 stacking fault on (0 0 0 1) in wurtzite GaN"], "definition": "A segregation energy is that of the cell with the guest at a site, less that with it at the reference, 12.6 Å from the fault's middle. A negative one means that the fault binds the guest. The record is for this charge alone, which needn't be the stable one.", "method": "r²SCAN, with plane waves and PAW, in a fixed periodic cell of 240 sites, in which the faults lie 26 Å apart and the guest 11.0 Å from its images. The learned potential PET-MAD, which knows no charge, relaxed 24 starts, with the guest or its neighbours pushed off each site. r²SCAN relaxed every atom, from each ideal site, shaken and without symmetry. The plane waves faded out smoothly about a cutoff of 510 eV, with Gaussian smearing of 0.01 eV, and energies are taken to zero width. The k-mesh was 2×2×1, shifted off Γ. The DFT code's search for lower electronic states ran on each final structure, and included magnetic ones. HSE06 and PBEsol repeated the main sites as single points on r²SCAN's structures, at 480 and 480 eV. The structures were scaled by 1.000 for PBEsol, which brings the pure host to that functional's own volume. There is no spin–orbit coupling, and no vibration or temperature. Neighbours are listed out to 2.37 Å, or to 1.22 times the nearest one's distance if that is more.", "known_errors": "No segregation energy has been checked against a measurement. Wider or longer cells moved ten guests' energies by 0.003 eV (3%) on average, and at most by 0.019. A search with about three times the starts, and harder shakes, changed one of 32 cases drawn at random by over 0.01 eV: an interstitial H, by 0.08. None of those guests had a lone pair.", "segregation_energy_on_the_site_nearest_the_fault's_middle_eV": {"r2SCAN": 0.016, "HSE06": 0.017, "PBEsol": 0.014}, "agreement": "The methods agree on the sign. They span 0.003, or 19% of their mean size.", "lowest_site_near_the_fault": {"height_ang": -4.87, "segregation_energy_eV": {"r2SCAN": 0.001, "HSE06": 0.001, "PBEsol": 0.001}}, "sites": [{"height_ang": 0.32, "segregation_energy_eV": {"r2SCAN": 0.016, "HSE06": 0.017, "PBEsol": 0.014}, "r2SCAN": {"without_the_guest": {"stacking": "cubic", "neighbours_ang": "3 N at 1.947, 1 N at 1.954", "bader_charge_e": 1.66}, "neighbours_ang": "4 N at 1.897", "move_off_the_site_ang": 0.0, "bader_charge_e": 2.49, "gap_on_a_mesh_that_misses_the_band_edges_eV": 3.01}}, {"height_ang": -2.28, "segregation_energy_eV": {"r2SCAN": 0.002, "HSE06": 0.002, "PBEsol": 0.001}, "r2SCAN": {"without_the_guest": {"stacking": "cubic", "neighbours_ang": "3 N at 1.946, 1 N at 1.954", "bader_charge_e": 1.66}, "neighbours_ang": "3 N at 1.895, 1 N at 1.904", "move_off_the_site_ang": 0.01, "bader_charge_e": 2.5, "gap_on_a_mesh_that_misses_the_band_edges_eV": 3.02}}, {"height_ang": 2.92, "segregation_energy_eV": {"r2SCAN": 0.015}, "r2SCAN": {"without_the_guest": {"stacking": "hexagonal", "neighbours_ang": "3 N at 1.947, 1 N at 1.952", "bader_charge_e": 1.66}, "neighbours_ang": "4 N at 1.897", "move_off_the_site_ang": 0.0, "bader_charge_e": 2.5, "gap_on_a_mesh_that_misses_the_band_edges_eV": 3.01}}, {"height_ang": -4.87, "segregation_energy_eV": {"r2SCAN": 0.001, "HSE06": 0.001, "PBEsol": 0.001}, "r2SCAN": {"without_the_guest": {"stacking": "hexagonal", "neighbours_ang": "3 N at 1.947, 1 N at 1.952", "bader_charge_e": 1.67}, "neighbours_ang": "3 N at 1.896, 1 N at 1.903", "move_off_the_site_ang": 0.01, "bader_charge_e": 2.5, "gap_on_a_mesh_that_misses_the_band_edges_eV": 3.02}}, {"height_ang": 10.69, "segregation_energy_eV": {"r2SCAN": 0.0}, "r2SCAN": {"without_the_guest": {"stacking": "hexagonal", "neighbours_ang": "3 N at 1.946, 1 N at 1.952", "bader_charge_e": 1.67}, "neighbours_ang": "3 N at 1.896, 1 N at 1.902", "move_off_the_site_ang": 0.0, "bader_charge_e": 2.5, "gap_on_a_mesh_that_misses_the_band_edges_eV": 2.99}}, {"height_ang": -12.64, "role": "the reference", "stands_at_eV": 0.0, "r2SCAN": {"without_the_guest": {"stacking": "hexagonal", "neighbours_ang": "3 N at 1.946, 1 N at 1.952", "bader_charge_e": 1.67}, "neighbours_ang": "3 N at 1.896, 1 N at 1.902", "move_off_the_site_ang": 0.0, "bader_charge_e": 2.5, "gap_on_a_mesh_that_misses_the_band_edges_eV": 2.99}}], "change_in_the_fault's_energy_for_each_percent_of_those_sites_mJ_per_m2": {"about": "It's an estimate for dilute guests spread at random, with no segregation. One part sums the energies on the 4 atomic planes of Ga nearest the fault, and is uncertain by about 0.4, from the reference alone. The other is from the fault's own stress, as each per cent changes the lattice by −0.029%, taken as alike along all axes.", "r2SCAN": 0.5, "its_parts": {"from_the_sites": 0.6, "from_the_lattice": -0.1}}, "relaxation_volume_at_the_reference_from_the_cell's_pressure_r2SCAN_ang3": -2.0, "clean_fault_r2SCAN": {"energy_mJ_per_m2": 52.3, "expansion_along_the_normal_ang": 0.009, "volume_for_each_site_ang3": 11.38}, "perfect_crystal_r2SCAN": {"space_group": "P6_3mc (186)", "unstrained_cell_to_which_the_indices_refer": {"a_ang": 3.184, "b_ang": 3.184, "c_ang": 5.184, "alpha": 90.0, "beta": 90.0, "gamma": 120.0}, "bulk_modulus_at_fixed_shape_and_sites_GPa": 197, "unstrained_gap_eV": 2.37}, "structures_r2SCAN": {"about": "The atoms are those nearest the guest, in Å from it, with z along the fault's normal.", "cell_ang": [[9.551, -5.514, 0.0], [0.0, 11.029, 0.0], [-1.592, -0.919, 25.93]], "at_a_height_of_0.32_ang": ["Al 0.000 0.000 0.000", "N -1.550 -0.895 -0.625", "N 0.000 1.790 -0.625", "N 1.550 -0.895 -0.625", "N 0.000 0.000 1.900", "Ga 1.585 0.915 2.585", "Ga 0.000 -1.831 2.585", "Ga -1.585 0.915 2.585", "Ga -1.586 -0.916 -2.586", "Ga 0.000 1.832 -2.586", "Ga 1.587 -0.916 -2.586", "Ga 1.586 2.748 -0.003", "Ga 3.173 -0.001 -0.002", "Ga -1.587 -2.747 -0.003", "Ga 1.587 -2.747 -0.003", "Ga -3.173 -0.001 -0.003", "Ga -1.586 2.748 -0.003"], "at_the_reference": ["Al 0.000 0.000 0.000", "N -1.552 -0.896 -0.619", "N 1.552 -0.896 -0.619", "N 0.000 1.792 -0.619", "N 0.000 0.000 1.902", "Ga -1.588 -0.917 -2.577", "Ga 1.588 -0.917 -2.577", "Ga 0.000 1.833 -2.577", "Ga -1.585 -0.915 2.586", "Ga 1.584 -0.915 2.586", "Ga 0.000 1.830 2.586", "Ga 1.586 2.749 0.004", "Ga 3.174 0.000 0.004", "Ga -1.587 -2.748 0.004", "Ga 1.587 -2.748 0.004", "Ga -3.174 0.000 0.004", "Ga -1.587 2.749 0.004", "N 0.000 0.000 -3.230"]}, "run_times": ["r²SCAN relaxation of the perfect crystal, in the DFT code (4 atoms): 12 s on 8 vCPUs (AMD EPYC).", "r²SCAN relaxation of a fault, with single points of it and of the perfect crystal, in the DFT code (20 atoms): 42 s on 16 vCPUs (AMD EPYC).", "a search of a guest's sites and forms on the learned potential PET-MAD (240 atoms): 96 s on 16 vCPUs (Intel Xeon).", "r²SCAN runs of the wide cell without a guest, in the DFT code, 2 runs (240 atoms): 82 to 125 s each on 16 vCPUs (AMD EPYC, Intel Xeon).", "r²SCAN relaxation and single point of a guest at one site, in the DFT code, 6 runs (240 atoms): 482 to 1,443 s each on 16 vCPUs (AMD EPYC, Intel Xeon).", "HSE06 single points on r²SCAN's structures, in the DFT code (240 atoms): 5,326 s on 32 vCPUs (Intel Xeon).", "PBEsol search for the perfect crystal's volume, in the DFT code (4 atoms): 4 s on 8 vCPUs (AMD EPYC).", "PBEsol single points on r²SCAN's structures, in the DFT code, 4 runs (240 atoms): 241 to 311 s each on 16 vCPUs (Intel Xeon 6975P-C)."]}